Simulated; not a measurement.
{"material": "C2/m CuNbO₃(110) on P4₂/mnm SnO₂(110)", "family": "junctions of semiconductors and insulators", "design": {"substrate": "SnO2", "film": "CuNbO3", "fit": 1}, "method": "One abrupt interface between two stoichiometric slabs in vacuum, at 0 K, with the film strained to the substrate. Indices are on the axes of each space group's standard setting. Each crystal was relaxed beforehand in r²SCAN+rVV10 in VASP. The learned potential PET-MAD ranked its faces and endings, and with D3 chose the arrangement, and but for magnetic metals and some other magnets set the film's thinning and inner displacements and each slab's far face, which DFT holds as they are. r²SCAN+rVV10 in our DFT code (PAW, 480 eV, dipole correction) relaxed up to 6 Å on each side of the interface, and the same atoms of each slab alone, for up to three pairs of endings. The values are those of the pair with the highest work of separation less the cost of its two cuts, which is the potential's less what the bare slabs gain in DFT. Band edges are those of the unstrained bulk crystals in HSE06, plus any spin–orbit shift from r²SCAN in VASP, lined up by the atoms' potentials in each slab's middle, and followed to the interface along any field there.", "check_against_measurements": {"summary": "The valence offsets were compared with published measurements on 103 pairs, whatever face was measured, and the conduction offsets on 40, many of them derived from measured gaps. They were 0.91 and 0.93 eV off (root mean square). Half of the valence offsets were within 0.38 eV, but 19 missed by over 1 eV, and the worst by 3.9 eV. Sorted afterwards, those with a face that is said to be made neutral by a partly filled plane, or with a warning of a field, did no better than predicting no change, and those with a gap of over 6 eV were about 1.2 eV off. The work and the dipole are unchecked. About a fifth of the library was added after this comparison: most of its magnets, ordered alloys and semimetals, every crystal of over 24 atoms, and those with Pr, Nd or a noble gas.", "properties": {"valence offset": {"bar": "missed, with a mean error in a change of 0.92 eV, against a bar of 0.35 and 1.76 for predicting no change", "least_change_taken_as_resolved": "0.95 eV"}, "conduction offset": {"bar": "missed, with a mean error in a change of 0.70 eV, against a bar of 0.35 and 1.42 for predicting no change", "least_change_taken_as_resolved": "0.95 eV"}}}, "warnings": ["Nothing tests how far the two crystals would react in time, or whether this interface could be grown. Other faces, endings or oxygen contents can give very different values."], "caution": "Some of these results are doubtful; see the notes after them.", "substrate": {"formula": "SnO2", "space_group": "P4_2/mnm", "lattice_lengths_A": [4.752, 4.752, 3.205], "face": "(110)", "cells_in_the_ending": 1, "outer_planes_before_relaxing": "O, Sn₂O₂ at 1.3 Å, O at 2.6 Å", "on_the_relaxed_bare_face": "each element's outermost atom lies at a depth of 0.0 Å for O and 1.2 Å for Sn", "hse06_gap_eV": 2.85, "r2scan_rvv10_gap_without_spin_orbit_coupling_eV": 1.75, "spin_orbit_coupling_included": true, "bare_ionisation_energy_eV": 9.12, "bare_electron_affinity_eV": 6.27}, "film": {"formula": "CuNbO3", "space_group": "C2/m", "lattice_lengths_A": [9.458, 8.445, 6.685], "face": "(110)", "cells_in_the_ending": 1, "outer_planes_before_relaxing": "O, CuO at 0.5 Å, CuNbO at 0.9 Å, NbO at 1.2 Å", "on_the_relaxed_bare_face": "each element's outermost atom lies at a depth of 0.0 Å for O, 0.4 Å for Cu and 0.8 Å for Nb", "note": "The lattice lengths are the unstrained crystal's, and the bare levels the strained film's.", "hse06_gap_eV": 2.24, "r2scan_rvv10_gap_without_spin_orbit_coupling_eV": 1.28, "spin_orbit_coupling_included": true, "bare_ionisation_energy_eV": 6.64, "bare_electron_affinity_eV": 4.4}, "fit": "1 cell of CuNbO₃(110) on 2 of SnO₂(110), with [1-10] along [001], in 43.1 Å² and 152 atoms; the film is strained by +2.2% and −0.5% in the plane and −1.1% along its normal", "values": {"work_of_separation_J_per_m2": 1.77, "shortest_distance_across_A": 2.07}, "standard_errors": {"work_of_separation_J_per_m2": 0.11, "shortest_distance_across_A": 0.02}, "definitions": {"work_of_separation_J_per_m2": "The energy to part the interface into two relaxed slabs, with the film still strained.", "shortest_distance_across_A": "The shortest distance between an atom of the substrate and one of the film.", "standard_errors": "Rough allowances for tied endings, a field in a slab, charge in r²SCAN's bands or a semimetal's gap on the k-mesh. They aren't statistical, and leave out the method's own error."}, "search": ["the learned potential PET-MAD, with D3's dispersion, relaxed 32 placings of 2 pairs of endings, and has a work of separation of 1.71 J/m² for this one", "SnO₂ ends, before relaxing and in one cell of its face, in O, Sn₂O₂ at 1.3 Å, O at 2.6 Å", "CuNbO₃ ends, before relaxing and in one cell of its face, in O, CuO at 0.5 Å, CuNbO at 0.9 Å, NbO at 1.2 Å"], "bonding": "shortest distance across 2.07 Å (O–Sn, the film's atom first); contacts within 1.17 times their covalent radii and 0.7 Å of both atoms' shortest: O–Sn 2.3 per nm² at 2.07 Å, Nb–O 4.6 per nm² at 2.10–2.16 Å, Cu–Sn 2.3 per nm² at 2.94 Å", "structure": {"cell_A": [[6.41, 0.0, 0.0], [0.0, 6.72, 0.0], [0.0, 0.0, 60.48]], "symbols": "O Sn Sn O O O O Sn Sn O O O O Sn Sn O O O O Sn Sn O O O O Sn Sn O O O O Sn Sn O O O O Sn Sn O O O O Sn Sn O O O O Sn Sn O O O O Sn Sn O O O O Sn Sn O O O O Sn Sn O O O O O Cu Nb O Cu Nb O O O O O O Nb Cu O Nb Cu O O O O Cu Nb O Cu Nb O O O O O O Nb Cu O Nb Cu O O O O Cu Nb O Cu Nb O O O O O O Nb Cu O Nb Cu O O O O Cu Nb O Cu Nb O O O O O O Nb Cu O Nb Cu O O", "substrate_atoms": 72, "positions_from_the_learned_potential_A": [[6.41, 0.0, 7.84], [6.41, 3.36, 9.28], [1.6, 6.72, 9.01], [1.6, 2.11, 9.01], [1.6, 4.6, 9.01], [0.0, 6.72, 10.45], [6.41, 3.36, 11.27], [6.41, 6.72, 12.5], [1.6, 3.36, 12.59], [1.6, 5.4, 12.55], [1.6, 1.31, 12.55], [0.0, 3.36, 13.85], [0.0, 0.0, 14.59], [0.0, 3.36, 15.9], [1.6, 0.0, 15.9], [1.6, 2.05, 15.9], [1.6, 4.67, 15.9], [0.0, 0.0, 17.21], [0.0, 3.36, 17.95], [0.0, 0.0, 19.26], [1.6, 3.36, 19.26], [1.6, 5.41, 19.26], [1.6, 1.31, 19.26], [0.0, 3.36, 20.57], [0.0, 0.0, 21.31], [0.0, 3.36, 22.6], [1.59, 0.01, 22.59], [1.6, 2.06, 22.61], [1.61, 4.67, 22.66], [0.01, 0.02, 23.95], [0.01, 3.32, 24.67], [0.01, 6.65, 26.01], [1.6, 3.36, 26.0], [1.69, 5.42, 25.98], [1.58, 1.28, 26.13], [6.38, 3.62, 27.23], [3.2, 0.0, 7.84], [3.2, 3.36, 9.28], [4.81, 6.72, 9.01], [4.81, 2.11, 9.01], [4.81, 4.6, 9.01], [3.21, 6.72, 10.45], [3.2, 3.36, 11.27], [3.2, 6.72, 12.5], [4.81, 3.36, 12.59], [4.81, 5.4, 12.55], [4.81, 1.31, 12.55], [3.2, 3.36, 13.85], [3.2, 0.0, 14.59], [3.2, 3.36, 15.9], [4.81, 0.0, 15.9], [4.81, 2.05, 15.9], [4.81, 4.67, 15.9], [3.2, 0.0, 17.21], [3.2, 3.36, 17.95], [3.2, 0.0, 19.26], [4.81, 3.36, 19.26], [4.81, 5.41, 19.26], [4.81, 1.31, 19.26], [3.2, 3.36, 20.57], [3.2, 0.0, 21.31], [3.2, 3.35, 22.6], [4.82, 0.01, 22.6], [4.81, 2.06, 22.63], [4.8, 4.67, 22.66], [3.2, 0.08, 23.89], [3.19, 3.27, 24.67], [3.21, 0.05, 25.89], [4.79, 3.36, 25.95], [4.74, 5.43, 25.9], [4.84, 1.29, 26.14], [3.21, 3.25, 27.26], [0.76, 3.16, 52.64], [3.1, 4.47, 52.16], [1.38, 1.51, 52.22], [1.07, 4.7, 51.73], [5.72, 5.45, 51.93], [3.73, 2.77, 52.07], [3.98, 6.11, 51.44], [1.97, 6.54, 51.83], [4.36, 1.11, 51.84], [1.14, 4.31, 49.93], [3.94, 5.87, 49.57], [0.57, 1.76, 48.66], [3.15, 3.28, 48.3], [1.11, 3.41, 48.2], [1.31, 0.28, 47.99], [5.76, 4.29, 47.93], [4.06, 5.01, 47.85], [3.78, 1.68, 47.58], [1.99, 5.4, 47.42], [4.53, 0.07, 47.03], [1.27, 3.26, 46.2], [3.82, 4.64, 45.82], [2.01, 1.66, 45.63], [1.75, 5.04, 45.36], [0.03, 5.76, 45.29], [4.48, 3.06, 45.2], [4.69, 6.62, 45.02], [2.65, 0.06, 44.94], [5.2, 1.56, 44.53], [1.92, 4.22, 43.69], [4.6, 5.68, 43.31], [1.32, 1.62, 42.46], [3.86, 3.12, 42.06], [1.82, 3.28, 41.98], [2.04, 0.12, 41.78], [0.07, 4.14, 41.7], [4.77, 4.86, 41.64], [4.51, 1.53, 41.36], [2.7, 5.26, 41.18], [5.25, 6.64, 40.8], [1.99, 3.11, 39.97], [4.53, 4.49, 39.59], [2.73, 1.51, 39.4], [2.46, 4.89, 39.13], [0.75, 5.6, 39.06], [5.2, 2.91, 38.97], [5.41, 6.47, 38.79], [3.37, 6.63, 38.71], [5.92, 1.41, 38.3], [2.64, 4.07, 37.46], [5.32, 5.52, 37.08], [2.04, 1.47, 36.23], [4.58, 2.97, 35.83], [2.54, 3.13, 35.75], [2.76, 6.69, 35.55], [0.79, 3.99, 35.47], [5.48, 4.71, 35.41], [5.23, 1.38, 35.13], [3.42, 5.11, 34.95], [5.97, 6.49, 34.57], [2.71, 2.96, 33.74], [5.26, 4.34, 33.35], [3.45, 1.37, 33.14], [3.19, 4.74, 32.87], [1.49, 5.48, 32.85], [5.91, 2.77, 32.71], [6.14, 6.3, 32.53], [4.09, 6.48, 32.46], [0.21, 1.25, 32.06], [3.33, 3.87, 31.26], [6.08, 5.41, 30.83], [2.69, 1.58, 29.44], [5.24, 2.94, 29.48], [3.22, 3.32, 29.35], [3.42, 0.01, 29.0], [1.55, 4.23, 29.26], [6.12, 4.72, 29.07], [5.85, 1.29, 28.9], [4.19, 5.11, 28.81], [0.02, 6.42, 28.07]], "relaxed_positions_A": [[6.41, 0.0, 7.84], [6.41, 3.36, 9.28], [1.6, 6.72, 9.01], [1.6, 2.11, 9.01], [1.6, 4.6, 9.01], [0.0, 6.72, 10.45], [6.41, 3.36, 11.27], [6.41, 6.72, 12.5], [1.6, 3.36, 12.59], [1.6, 5.4, 12.55], [1.6, 1.31, 12.55], [0.0, 3.36, 13.85], [0.0, 0.0, 14.59], [0.0, 3.36, 15.9], [1.6, 0.0, 15.9], [1.6, 2.05, 15.9], [1.6, 4.67, 15.9], [0.0, 0.0, 17.21], [0.0, 3.36, 17.95], [0.0, 0.0, 19.26], [1.6, 3.36, 19.26], [1.6, 5.41, 19.26], [1.6, 1.31, 19.26], [0.0, 3.36, 20.57], [0.0, 0.0, 21.31], [0.0, 3.37, 22.61], [1.6, 0.01, 22.61], [1.6, 2.06, 22.59], [1.61, 4.68, 22.63], [0.01, 0.02, 23.95], [0.01, 3.32, 24.66], [0.01, 6.66, 26.01], [1.59, 3.36, 25.99], [1.68, 5.42, 25.96], [1.58, 1.29, 26.1], [6.37, 3.63, 27.21], [3.2, 0.0, 7.84], [3.2, 3.36, 9.28], [4.81, 6.72, 9.01], [4.81, 2.11, 9.01], [4.81, 4.6, 9.01], [3.21, 6.72, 10.45], [3.2, 3.36, 11.27], [3.2, 6.72, 12.5], [4.81, 3.36, 12.59], [4.81, 5.4, 12.55], [4.81, 1.31, 12.55], [3.2, 3.36, 13.85], [3.2, 0.0, 14.59], [3.2, 3.36, 15.9], [4.81, 0.0, 15.9], [4.81, 2.05, 15.9], [4.81, 4.67, 15.9], [3.2, 0.0, 17.21], [3.2, 3.36, 17.95], [3.2, 0.0, 19.26], [4.81, 3.36, 19.26], [4.81, 5.41, 19.26], [4.81, 1.31, 19.26], [3.2, 3.36, 20.57], [3.2, 0.0, 21.31], [3.2, 3.36, 22.61], [4.81, 0.01, 22.62], [4.81, 2.06, 22.61], [4.8, 4.67, 22.64], [3.2, 0.08, 23.92], [3.18, 3.3, 24.65], [3.21, 0.05, 25.95], [4.79, 3.37, 25.94], [4.76, 5.43, 25.86], [4.84, 1.3, 26.09], [3.21, 3.25, 27.24], [0.76, 3.14, 52.63], [3.11, 4.45, 52.15], [1.38, 1.49, 52.21], [1.07, 4.68, 51.72], [5.72, 5.43, 51.92], [3.73, 2.75, 52.06], [3.98, 6.09, 51.43], [1.97, 6.52, 51.82], [4.36, 1.09, 51.82], [1.14, 4.29, 49.92], [3.94, 5.85, 49.55], [0.57, 1.75, 48.65], [3.15, 3.26, 48.29], [1.11, 3.39, 48.19], [1.32, 0.26, 47.98], [5.76, 4.28, 47.92], [4.06, 4.99, 47.84], [3.78, 1.66, 47.57], [1.99, 5.39, 47.41], [4.54, 0.05, 47.02], [1.27, 3.24, 46.19], [3.82, 4.62, 45.8], [2.01, 1.64, 45.62], [1.75, 5.03, 45.35], [0.03, 5.74, 45.28], [4.48, 3.05, 45.19], [4.7, 6.6, 45.01], [2.66, 0.04, 44.92], [5.2, 1.54, 44.52], [1.92, 4.2, 43.68], [4.6, 5.66, 43.29], [1.32, 1.6, 42.45], [3.87, 3.11, 42.05], [1.82, 3.26, 41.96], [2.04, 0.1, 41.77], [0.07, 4.12, 41.69], [4.77, 4.84, 41.63], [4.51, 1.51, 41.35], [2.7, 5.24, 41.17], [5.26, 6.62, 40.78], [1.99, 3.09, 39.96], [4.54, 4.47, 39.57], [2.73, 1.49, 39.38], [2.47, 4.88, 39.12], [0.75, 5.59, 39.05], [5.2, 2.89, 38.95], [5.42, 6.45, 38.78], [3.37, 6.61, 38.69], [5.92, 1.39, 38.29], [2.64, 4.05, 37.45], [5.32, 5.51, 37.06], [2.04, 1.45, 36.22], [4.58, 2.96, 35.82], [2.54, 3.11, 35.73], [2.76, 6.67, 35.54], [0.79, 3.97, 35.46], [5.49, 4.69, 35.4], [5.23, 1.36, 35.12], [3.42, 5.09, 34.94], [5.97, 6.47, 34.55], [2.71, 2.94, 33.73], [5.26, 4.32, 33.33], [3.46, 1.34, 33.17], [3.19, 4.72, 32.87], [1.49, 5.45, 32.83], [5.9, 2.72, 32.72], [6.14, 6.28, 32.53], [4.08, 6.46, 32.46], [0.21, 1.23, 32.05], [3.32, 3.83, 31.24], [6.07, 5.4, 30.81], [2.71, 1.57, 29.34], [5.25, 2.96, 29.46], [3.22, 3.32, 29.34], [3.39, -0.01, 28.88], [1.56, 4.24, 29.23], [6.13, 4.73, 29.06], [5.86, 1.3, 28.87], [4.17, 5.11, 28.76], [0.02, 6.43, 28.07]], "largest_force_eV_per_A": 0.071}, "notes_on_the_results": {"warnings": ["The slab of SnO₂ carries a field, by which its levels are put 0.15 eV lower at the interface than in its middle. The values are less sure for that.", "The slab of CuNbO₃ carries a field, by which its levels are put 0.67 eV higher at the interface than in its middle. The values are less sure for that.", "Alone, the slab of CuNbO₃ has states deep in its gap, as a face that isn't fully reconstructed does. Its bare levels, the dipole and the work may therefore be far from a real surface's, and so may the line-up where the crystals hardly bond.", "In r²SCAN's narrower gaps the two crystals' bands overlap, so charge that passes between them may make the offsets too small."]}, "run_times": ["structure search with the learned potential PET-MAD and D3 (152 atoms): 467 s on 16 vCPUs (AMD EPYC).", "r²SCAN+rVV10 potentials and edges of a bulk crystal in our DFT code, 2 runs (6 to 20 atoms): 6 to 20 s each on 16 vCPUs (Intel Xeon).", "HSE06 band edges of a bulk crystal in our DFT code (6 atoms): 5 s on 16 vCPUs (AMD EPYC).", "HSE06 band edges of a bulk crystal in our DFT code (20 atoms): 8 s on 60 vCPUs (AMD EPYC).", "r²SCAN+rVV10 relaxation of a slab in our DFT code, 5 runs (72 to 152 atoms): 100 to 1,509 s each on 16 vCPUs (AMD EPYC, Intel Xeon).", "r²SCAN+rVV10 single point of a slab in our DFT code, 5 runs (72 to 152 atoms): 28 to 226 s each on 16 vCPUs (AMD EPYC)."]}